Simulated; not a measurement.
{"series": "Core-level shifts of the host's atoms around a guest on a site of Si next to a vacancy of Hf in hafnon, HfSiO₄", "what_changes": "the guest and the charge, and with them at times the shape or the kind of site", "about": "These values are gathered from the members' own records, and the series may have further members that aren't given here. A pair of members is compared in the methods that have both. The methods disagree on it if two put it in opposite orders, each by more than any stated margin, and it's otherwise too close to tell if one is within that margin. Signs are counted likewise. A percentage is null where the mean size is within the margin. Agreement between methods doesn't show that they're right.", "quantities": [{"quantity": "the O 1s shift of any O that is bonded to H, or else of the defect's own O, or else of the one whose bonds it changes most, or if our count of bonds finds none, of the one within 5.5 Å that has the largest initial-state shift, against its own site in the perfect crystal (or, if it's on none, the mean of the sites), in eV", "methods_and_checks": ["Each is a ΔSCF shift in VASP, with a whole core hole, on r²SCAN's structure in a cell of 180 sites, and is positive for a higher binding energy. A small v is a vacancy. This method missed its lab check: r²SCAN's shifts of hosts' atoms were a mean 56% off those measured for the same bonds at surfaces, at interfaces and in films, mostly too large at charged defects and too small at neutral ones, and its shifts of guests were 89% off. That of Si–H in silicon had the wrong sign, and no metal's line was checked."], "members": [{"member": "P_Si–v_Hf(-1)", "note": "The O is on or near a site of its own, 1.9 Å from the nearest part of the defect, and has 1 O at 1.49 Å and 1 Si at 1.70 Å. Another O's initial-state shift in r²SCAN is the other way, -1.78 eV against this one's +1.76. With the hole the lowest empty level lies only 0.08 eV in r²SCAN and 0.08 eV in PBEsol above the highest filled one, at this k-point. So some charge may have fallen towards that hole, or another final state may lie close by, and this shift is less sure.", "r²SCAN": 1.54, "HSE06": 1.82, "PBEsol": 1.36}, {"member": "P_Si–v_Hf(-3)", "note": "The O is on or near a site of its own, 1.5 Å from the nearest part of the defect, and has 1 P at 1.50 Å and 1 Hf at 2.09 Å.", "r²SCAN": -0.57, "HSE06": -0.6, "PBEsol": -0.58}], "agreement": {"margin": 0.1, "all methods": {"on_each_member's_sign": {"agree": 2, "disagree": 0}, "on_each_pair's_order": {"agree": 1, "disagree": 0}}, "HSE06 against r²SCAN": {"on_each_member's_sign": {"agree": 2, "disagree": 0}, "on_each_pair's_order": {"agree": 1, "disagree": 0}, "mean_difference": 0.125, "mean_absolute_difference_as_percent_of_the_mean_size": 14.7, "mean_absolute_difference_in_changes_between_members_as_percent_of_their_mean_size": 14.7}, "PBEsol against r²SCAN": {"on_each_member's_sign": {"agree": 2, "disagree": 0}, "on_each_pair's_order": {"agree": 1, "disagree": 0}, "mean_difference": -0.095, "mean_absolute_difference_as_percent_of_the_mean_size": 9.0, "mean_absolute_difference_in_changes_between_members_as_percent_of_their_mean_size": 8.1}}}]}